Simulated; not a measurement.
{"property": "how strain changes a point defect's energies", "host": "wurtzite GaN", "formula": "GaN", "defect": "As on a site of N paired with Li on a site of Ga", "symbol": "As_N–Li_Ga", "method": "Plane-wave PAW DFT, in a supercell of 300 sites with one k-point at Γ, Gaussian smearing of 0.01 eV and no symmetry, at 0 K and without vibrations, dispersion or spin–orbit coupling. Each charge starts from its own lowest site, structure and spin, which a search of many sites, rebonded shapes and random moves had found in r²SCAN and HSE06, without strain and with an older build. HSE06 relaxed the atoms to 0.005 eV/Å without strain, and to 0.01 at each strain of the series. DD-r²SCAN, r²SCAN and HSEsol each moved the atoms again, without strain. Each method has its own lattice and elastic constants, and its cutoff's middle is 510 eV in HSE06, 570 eV in DD-r²SCAN, 570 eV in r²SCAN and 570 eV in HSEsol. DD-r²SCAN is a dielectric-dependent global hybrid on r²SCAN, whose 18.4% of exact exchange is the inverse of r²SCAN's optical permittivity. G₀W₀ gives only the slope of the host's gap, on r²SCAN's orbitals and lattice and among 6×6×2 k-points, and warned that its gap or screening isn't converged. Each relaxed cell was searched for lower electronic states, with an open shell's net spin held. A strained one starts from the unstrained structure and magnetic order, so another form may come lower under strain. Dipoles come from the stress less the perfect supercell's, averaged over the defect's own symmetry. Charged formation energies have Kumagai and Oba's correction, with r²SCAN's static permittivity and its slope in the strain. Their dipoles take the band edge's own slope, in place of the program's estimated offset.", "known_error": "Against measurements, and as a share of their mean size, HSE06 missed the volumes of 12 dopants in Si, Ge, GaAs and diamond by 20% on average, the pressure shifts of 16 levels in Si, Ge, GaAs and InP by 19%, and the traceless dipoles of 6 defects in Si and diamond by 26%, with every clear sign right. Most of those levels' shifts are largely the band's own. No other host was checked, and so no oxide or nitride.", "definitions": "Strain and stress are positive in tension. The conventional cell's a lies along x and its b in the plane of x and y, and tensors are listed as xx, yy, zz, yz, xz and xy. The elastic dipole is minus the formation energy's slope in the strain, with the atoms' chemical potentials fixed. The relaxation volume is that energy's slope in the pressure, where 1 Å³ is 6.24 meV/GPa. It's the crystal's change of volume at a fixed number of sites. An atom's listed neighbours are only its nearest, and may leave out bonds that are over about a tenth longer. A charged defect's values depend on where its electrons go, and have the Fermi level tied to the valence band's top unless they name the conduction band. Where a strain splits either edge, dipoles and slopes take its mean, while the series takes the highest valence state and the lowest conduction one. Under biaxial strain the crystal is a film on the named plane with a free face, and under uniaxial stress a bar along the named direction with free sides, both by linear elasticity. Slopes are for the printed orientation under each equivalent plane or direction. The series takes at each sign the one that lowers the energy most, as if the defect could turn. Each charge is oriented and turned by itself, so the difference of two charges' printed slopes needn't be a level's. The values hold only for the printed form and its copies under the host's symmetry. Any form on an unlike site or along an unlike bond (basal instead of along c, or the reverse) wasn't strained, though it can lie close in energy and have slopes of the other sign.", "notes": ["By the search it can also take the charge +1, +2 and +4, at which it wasn't strained.", "r²SCAN has no value for the charge 0, since an atom moved 0.41 Å from HSE06's structure."], "host_crystal": {"space_group": "P6_3mc", "a_b_c_Å": {"HSE06": [3.185, 3.185, 5.178], "DD-r²SCAN": [3.171, 3.171, 5.157], "r²SCAN": [3.184, 3.184, 5.184], "HSEsol": [3.162, 3.162, 5.143]}, "volume_per_atom_Å3": {"HSE06": 11.37, "DD-r²SCAN": 11.23, "r²SCAN": 11.38, "HSEsol": 11.13}, "bulk_modulus_GPa": {"HSE06": 199, "DD-r²SCAN": 209, "r²SCAN": 196, "HSEsol": 210}, "elastic_constants_in_HSE06_GPa": {"C11": 368, "C12": 134, "C13": 96, "C33": 402, "C44": 101, "C66": 117}, "band_gap_eV": {"HSE06": 3.22, "DD-r²SCAN": 3.81, "r²SCAN": 2.37, "HSEsol": 3.33}, "gap_under_pressure_meV_per_GPa": {"HSE06": 38.6, "DD-r²SCAN": 37.6, "r²SCAN": 35.7, "HSEsol": 36.7, "G₀W₀": 46.2}, "dipole_to_add_per_unit_charge_for_the_conduction_band_in_HSE06_eV": [5.9, 5.9, 11.2, 0.0, 0.0, 0.0]}, "states": [{"charge": 0, "net_spin_μB": 0, "structure_in_HSE06": {"point_group_within_0.1_Å": "1", "in_words": "One As has 1 N at 2.17 Å, 1 Li at 2.31 Å, 2 Ga at 2.33 to 2.34 Å and 1 Ga at 2.56 Å, and lies 0.67 Å from a site of N, which in the perfect crystal has 4 neighbours at a mean 1.95 Å. One Li lies between the sites, with 3 N at 1.89 to 1.99 Å, 1 As at 2.31 Å and 3 Ga at 2.53 to 2.64 Å. A site of Ga, which in the perfect crystal has 4 neighbours at a mean 1.95 Å, is empty, with 1 As at 1.38 Å, 1 N at 1.70 Å and 2 N at 2.13 to 2.14 Å from its middle. The host's other largest moves are N by 0.35 Å.", "nearest_atoms_Å": ["As -0.81 -0.74 -0.54", "Li 0.70 0.66 0.48", "N 1.35 -0.86 -0.62", "N 0.12 0.10 2.19", "N 0.14 2.10 -0.64", "Ga -1.41 -2.89 0.15", "Ga -1.40 -0.83 -2.80", "Ga 1.70 2.94 0.02", "Ga -3.08 0.23 0.15", "Ga 0.09 1.93 2.69", "Ga 3.25 0.11 0.05"]}, "Bader_charges_and_volumes_in_HSE06": "As -0.40 e and 20.8 Å³; Li +0.85 e and 2.7 Å³; the perfect host's Ga +1.69 e and 9.1 Å³; the perfect host's N -1.69 e and 13.7 Å³", "elastic_dipole_eV": {"HSE06": [-3.4, 18.7, 20.4, -1.6, -1.8, -0.6], "DD-r²SCAN": [-3.3, 19.3, 21.2, -1.7, -2.0, -0.7], "HSEsol": [-3.6, 18.3, 20.2, -1.8, -2.1, -0.8]}, "relaxation_volume_Å3": {"HSE06": 9.6, "DD-r²SCAN": 9.5, "HSEsol": 8.9}, "slopes_of_the_formation_energy": {"meV_per_%_of_biaxial_strain": {"(0 0 1)": {"HSE06": -56, "DD-r²SCAN": -57, "HSEsol": -46}}, "meV_per_%_of_strain_under_uniaxial_stress": {"[1 0 0]": {"HSE06": 127, "DD-r²SCAN": 130, "HSEsol": 131}, "[1 1 0]": {"HSE06": -85, "DD-r²SCAN": -86, "HSEsol": -80}, "[0 1 0]": {"HSE06": -98, "DD-r²SCAN": -102, "HSEsol": -97}}}}, {"charge": -1, "net_spin_μB": 1, "structure_in_HSE06": {"point_group_within_0.04_Å": "3m", "in_words": "One Li has 3 N at 1.96 Å, 1 As at 2.38 Å and 3 Ga at 2.63 Å, and lies 0.75 Å from a site of Ga, which in the perfect crystal has 4 neighbours at a mean 1.95 Å. One As has 3 Ga at 2.30 Å and 1 Li at 2.38 Å, and lies 0.32 Å from a site of N, which in the perfect crystal has 4 neighbours at a mean 1.95 Å. The largest moments, in μB, are 0.45 on As.", "nearest_atoms_Å": ["Li 0.00 0.00 -1.19", "As 0.00 0.00 1.19", "N 1.70 0.98 -1.14", "N -1.70 0.98 -1.14", "N 0.00 -1.96 -1.14", "Ga -1.80 1.04 2.18", "Ga 1.80 1.04 2.18", "Ga 0.00 -2.08 2.18", "Ga 1.63 0.94 -3.04", "Ga -1.63 0.94 -3.04", "Ga 0.00 -1.88 -3.04"]}, "Bader_charges_and_volumes_in_HSE06": "Li +0.86 e and 2.7 Å³; As -0.73 e and 22.7 Å³", "elastic_dipole_eV": {"HSE06": [20.0, 20.0, 11.7, 0.0, 0.0, 0.0], "DD-r²SCAN": [20.8, 20.8, 12.3, 0.0, 0.0, 0.0], "r²SCAN": [19.4, 19.4, 11.5, 0.0, 0.0, 0.0], "HSEsol": [19.9, 19.9, 11.8, 0.0, 0.0, 0.0]}, "relaxation_volume_Å3": {"HSE06": 13.9, "DD-r²SCAN": 13.8, "r²SCAN": 13.7, "HSEsol": 13.1}, "relaxation_volume_with_the_Fermi_level_at_the_conduction_band_Å3": {"HSE06": 7.7, "DD-r²SCAN": 7.7, "r²SCAN": 8.0, "HSEsol": 7.2}, "slopes_of_the_formation_energy": {"meV_per_%_of_biaxial_strain": {"(0 0 1)": {"HSE06": -343, "DD-r²SCAN": -357, "r²SCAN": -335, "HSEsol": -340}}, "meV_per_%_of_strain_under_uniaxial_stress": {"[1 0 0], [1 1 0], [0 1 0]": {"HSE06": -116, "DD-r²SCAN": -120, "r²SCAN": -113, "HSEsol": -114}}}}, {"charge": -2, "net_spin_μB": 0, "structure_in_HSE06": {"point_group_within_0.1_Å": "3m", "in_words": "One Li has 3 N at 2.01 Å, 1 As at 2.25 Å and 3 Ga at 2.73 Å, and lies 0.65 Å from a site of Ga, which in the perfect crystal has 4 neighbours at a mean 1.95 Å. One As has 1 Li at 2.25 Å and 3 Ga at 2.26 Å, and lies 0.35 Å from a site of N, which in the perfect crystal has 4 neighbours at a mean 1.95 Å.", "nearest_atoms_Å": ["Li 0.00 0.00 -1.12", "As 0.00 0.00 1.13", "N 1.74 1.00 -1.24", "N -1.74 1.00 -1.24", "N 0.00 -2.00 -1.24", "Ga -1.74 1.00 2.16", "Ga 1.74 1.00 2.16", "Ga 0.00 -2.01 2.16", "Ga 1.63 0.94 -3.10", "Ga -1.63 0.94 -3.10", "Ga 0.00 -1.88 -3.10"]}, "Bader_charges_and_volumes_in_HSE06": "Li +0.86 e and 2.8 Å³; As -0.99 e and 23.0 Å³", "elastic_dipole_eV": {"HSE06": [19.2, 19.2, 22.0, 0.0, 0.0, 0.0], "DD-r²SCAN": [19.9, 19.9, 22.8, 0.0, 0.0, 0.0], "r²SCAN": [18.3, 18.3, 21.4, 0.0, 0.0, 0.0], "HSEsol": [19.1, 19.1, 22.4, 0.0, 0.0, 0.0]}, "relaxation_volume_Å3": {"HSE06": 16.2, "DD-r²SCAN": 16.0, "r²SCAN": 15.8, "HSEsol": 15.4}, "relaxation_volume_with_the_Fermi_level_at_the_conduction_band_Å3": {"HSE06": 3.8, "DD-r²SCAN": 3.9, "r²SCAN": 4.4, "HSEsol": 3.7}, "slopes_of_the_formation_energy": {"meV_per_%_of_biaxial_strain": {"(0 0 1)": {"HSE06": -279, "DD-r²SCAN": -287, "r²SCAN": -266, "HSEsol": -271}}, "meV_per_%_of_strain_under_uniaxial_stress": {"[1 0 0], [1 1 0], [0 1 0]": {"HSE06": -95, "DD-r²SCAN": -97, "r²SCAN": -90, "HSEsol": -91}}}}], "levels": [{"transition": "(0/-1)", "notes": ["These charges' lowest forms are different centres, on unlike sites, along unlike axes or with their parts exchanged. So this level and its shifts hold only if the defect can move from one to the other."], "above_the_valence_band_eV": {"HSE06": 1.4, "DD-r²SCAN": 1.49, "HSEsol": 1.47}, "growth_of_its_distance_from_the_valence_band_meV_per_GPa": {"HSE06": 26, "DD-r²SCAN": 26, "HSEsol": 26}, "growth_of_its_distance_from_the_conduction_band_meV_per_GPa": {"HSE06": 12, "DD-r²SCAN": 11, "HSEsol": 10}}, {"transition": "(-1/-2)", "above_the_valence_band_eV": {"HSE06": 2.17, "DD-r²SCAN": 2.42, "r²SCAN": 1.7, "HSEsol": 2.19}, "growth_of_its_distance_from_the_valence_band_meV_per_GPa": {"HSE06": 15, "DD-r²SCAN": 14, "r²SCAN": 13, "HSEsol": 14}, "growth_of_its_distance_from_the_conduction_band_meV_per_GPa": {"HSE06": 24, "DD-r²SCAN": 24, "r²SCAN": 23, "HSEsol": 22}}], "agreement_of_the_methods": "Each of the defect's volumes and slopes has 3 to 4 methods. Of the 17 that aren't close to zero, they agree on every sign, and their range is a median 7% of the largest size. They agree on the order of the charges' volumes.", "series_in_HSE06": {"hydrostatic_pressure": {"volume_change_%": [-1.5, 0.0, 1.5], "pressure_GPa": [3.09, 0.0, -2.88], "band_gap_eV": [3.341, 3.225, 3.11], "charge_0": {"change_in_formation_energy_meV": [175, 0, -184], "mean_distance_from_As_to_its_1_nearest_N_Å": [2.165, 2.172, 2.172], "mean_distance_from_Li_to_its_3_nearest_N_Å": [1.915, 1.928, 1.941]}, "charge_-1": {"change_in_formation_energy_meV": [257, 0, -260], "mean_distance_from_Li_to_its_3_nearest_N_Å": [1.946, 1.962, 1.979], "mean_distance_from_As_to_its_3_nearest_Ga_Å": [2.288, 2.296, 2.304]}, "charge_-2": {"change_in_formation_energy_meV": [302, 0, -304], "mean_distance_from_Li_to_its_3_nearest_N_Å": [1.99, 2.008, 2.026], "mean_distance_from_As_to_its_1_nearest_Li_Å": [2.237, 2.251, 2.265]}, "(0/-1)_between_different_centres_above_the_valence_band_eV": [1.477, 1.396, 1.319], "(-1/-2)_above_the_valence_band_eV": [2.216, 2.172, 2.128]}, "biaxial_strain_on_(0 0 1)": {"strain_%": [-2.0, -1.0, 0.0, 1.0, 2.0], "stress_GPa": [-9.77, -4.71, 0.0, 4.37, 8.4], "volume_change_per_unit_strain": 1.52, "band_gap_eV": [3.321, 3.282, 3.225, 3.094, 2.944], "rise_of_the_valence_top_beyond_its_mean_slope_meV": [15, 4, 0, 62, 137], "charge_0": {"change_in_formation_energy_meV": [60, 42, 0, -69, -170], "mean_distance_from_As_to_its_1_nearest_N_Å": [2.126, 2.15, 2.172, 2.18, 2.156], "mean_distance_from_Li_to_its_3_nearest_N_Å": [1.912, 1.919, 1.928, 1.937, 1.948]}, "charge_-1": {"change_in_formation_energy_meV": [654, 335, 0, -409, -836], "mean_distance_from_Li_to_its_3_nearest_N_Å": [1.905, 1.932, 1.962, 1.993, 2.026], "mean_distance_from_As_to_its_3_nearest_Ga_Å": [2.28, 2.288, 2.296, 2.305, 2.316]}, "charge_-2": {"change_in_formation_energy_meV": [494, 263, 0, -410, -860], "mean_distance_from_Li_to_its_3_nearest_N_Å": [1.946, 1.976, 2.008, 2.042, 2.077], "mean_distance_from_As_to_its_1_nearest_Li_Å": [2.229, 2.24, 2.251, 2.263, 2.274]}, "(0/-1)_between_different_centres_above_the_valence_band_eV": [1.99, 1.689, 1.396, 1.056, 0.729], "(-1/-2)_above_the_valence_band_eV": [2.012, 2.099, 2.172, 2.17, 2.148]}, "uniaxial_stress_along_[1 0 0]_unless_another_is_named": {"strain_%": [-1.0, 0.0, 1.0], "stress_GPa": [-3.15, 0.0, 3.02], "volume_change_per_unit_strain": 0.52, "band_gap_eV": [3.206, 3.225, 3.166], "rise_of_the_valence_top_beyond_its_mean_slope_meV": [39, 0, 36], "charge_0": {"direction": ["[1 0 0]", null, "[0 1 0]"], "change_in_formation_energy_meV": [-133, 0, -101], "mean_distance_from_As_to_its_1_nearest_N_Å": [2.14, 2.172, 2.182], "mean_distance_from_Li_to_its_3_nearest_N_Å": [1.928, 1.928, 1.936]}, "charge_-1": {"change_in_formation_energy_meV": [75, 0, -155], "mean_distance_from_Li_to_its_3_nearest_N_Å": [1.952, 1.962, 1.973], "mean_distance_from_As_to_its_3_nearest_Ga_Å": [2.293, 2.296, 2.299]}, "charge_-2": {"change_in_formation_energy_meV": [13, 0, -170], "mean_distance_from_Li_to_its_3_nearest_N_Å": [1.997, 2.008, 2.02], "mean_distance_from_As_to_its_1_nearest_Li_Å": [2.247, 2.251, 2.255]}, "(0/-1)_between_different_centres_above_the_valence_band_eV": [1.604, 1.396, 1.342], "(-1/-2)_above_the_valence_band_eV": [2.11, 2.172, 2.156]}}, "run_times": ["HSE06 relaxation and search for lower states of the perfect supercell, in the DFT code (300 atoms): 44 s on one H100.", "HSE06 relaxation and search for lower states, in the DFT code, 3 runs (300 atoms): 51 to 75 s each on one H100.", "HSE06 relaxations and searches for lower states under strain of the perfect supercell, in the DFT code, 4 runs (300 atoms): 83 to 145 s each on one H200.", "HSE06 relaxations and searches for lower states under strain, in the DFT code, 3 runs (300 atoms): 329 to 438 s each on one H100.", "DD-r²SCAN relaxation and search for lower states of the perfect supercell, in the DFT code (300 atoms): 58 s on one H200.", "DD-r²SCAN relaxation and search for lower states, in the DFT code, 3 runs (300 atoms): 69 to 86 s each on one H100.", "r²SCAN relaxation and search for lower states of the perfect supercell, in the DFT code (300 atoms): 103 s on 32 vCPUs (AMD EPYC).", "r²SCAN relaxation and search for lower states, in the DFT code, 3 runs (300 atoms): 323 to 1,138 s each on 32 vCPUs (Intel Xeon).", "HSEsol relaxation and search for lower states of the perfect supercell, in the DFT code (300 atoms): 53 s on one H200.", "HSEsol relaxation and search for lower states, in the DFT code, 3 runs (300 atoms): 59 to 74 s each on one H100."]}